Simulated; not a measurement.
{"formula": "Sr2In", "space_group": "P-62m", "property": "magnetic ground state among collinear orders", "method": {"name": "r²SCAN", "program": "dft", "known_error": "On metals with no moment on V to Ni or in an f shell in our tests, it told rightly whether a magnet has a net moment or is an antiferromagnet in 4 of 7, gave moments to 7 of 18 that have no magnetic order, and made weak magnets' moments several times too large. Its competing phases and elements may have used any of our builds. Put on one zero, their energies agreed within 0.13 meV per atom in nine of ten, but about one magnetic run in fifty ended in another state."}, "notes": ["The moments are spins alone, and a site's is that within a sphere whose radius is about 0.4 of its atom's shortest bond.", "A label such as Sr1 counts that element's sites, in the structure's order."], "caution": "Some of these results are doubtful; see the notes after them.", "structure": {"cell": {"a": 9.184, "c": 5.015}, "sites": [["Sr", "3f", 0.4074, 0, 0], ["Sr", "3g", 0.7446, 0, 0.5], ["In", "1a", 0, 0, 0], ["In", "2d", "1/3", "2/3", 0.5]], "relaxed_in": "r²SCAN", "starting_structure": "a guess, made by putting other elements into another crystal's structure, and relaxing or resizing it with learned potentials"}, "values": {"magnetic_order": "ferromagnetic", "kind_of_order_is_decided_in_this_method": true, "net_moment_μB_per_formula_unit": 0.63, "magnetisation_T": 0.06, "site_moments_μB": {"Sr1": 0.03, "Sr2": 0.07, "In1": 0.26, "In2": 0.27}, "spin_polarisation_at_fermi_level_percent": -46, "list_of_orders": [{"order": "parallel spins", "energy_meV_per_magnetic_atom": 0}, {"order": "spins opposed in all of the In2–In2 pairs at 5.09 Å and none at 5.26 Å (0.3 μB on only 2/3 of the In)", "energy_meV_per_magnetic_atom": 17.2}, {"order": "spins opposed in all of the In2–In2 pairs at 5.09 Å and 1/3 at 5.26 Å (0.2 μB on only 2/3 of the In)", "energy_meV_per_magnetic_atom": 23}, {"order": "no moments", "energy_meV_per_magnetic_atom": 36}]}, "ground_state": {"method": "r²SCAN", "program": "dft", "energy_above_hull_meV_per_atom": 28}, "notes_on_the_results": {"notes": ["By their coarse meshes of k-points, the list's energies can be several meV off.", "The polarisation is averaged over about 0.1 eV, and is negative since it favours the minority spin.", "Another structure of this formula, one built by analogy with a form of Eu₂In, in space group Pnma, lies 20 meV per atom below the crystal.", "DFT often gives a metal weak moments that the real one lacks, so this one's may not be real.", "This is the lowest state found from ten collinear starts. The list's distances and energies, per In, are from rougher runs with fewer k-points, on the structure relaxed from parallel spins. With the two compared states relaxed and with the full k-points, the best other state lies 10.6 meV per In higher.", "The best other state, which lay at +17.2 meV per In in the rougher runs, has relaxed into a structure that differs from the ground state's by a strain of up to 1.7%. A start with parallel spins that is relaxed from there reaches no clearly lower form."]}}